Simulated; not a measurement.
{"series": "On Fe(110) with an adatom, one Fe atom takes 2 Cl and then 1 of a neutral base", "what_changes": "the ligand", "about": "These values are gathered from the members' own records, and the series may have further members that aren't given here. A pair of members is compared in the methods that have both. The methods disagree on it if two put it in opposite orders, each by more than any stated margin, and it's otherwise too close to tell if one is within that margin. Signs are counted likewise. A percentage is null where the mean size is within the margin. Agreement between methods doesn't show that they're right.", "quantities": [{"quantity": "the energy to take up the last ligand, in eV", "methods_and_checks": ["A model of a step in thermal atomic layer etching. Materials and reagents are varied systematically, so this pair needn't be a known or workable etch. Each value is the energy of its equation's right side less the left, so a large positive one is a very unfavourable step. What isn't in square brackets is a gas. Each gas is the one written molecule, though some would condense or form dimers, as those of Al and Ga do strongly. Plane-wave PAW DFT, with no zero-point terms. Learned potentials proposed the structures, r²SCAN+rVV10 converged them, and any other method is a single point on those. RPBE has no dispersion term, so can put a state that dispersion binds, as it does a large adsorbed molecule, far too high. This sort of step hasn't been checked against measurements on surfaces."], "members": [{"member": "CO", "note": "[Fe with 2 Cl] + CO → [Fe with 2 Cl and 1 CO]. No carbonyl was checked against measurements, and these methods may all bind CO far too strongly. The hybrids bind two CO to gaseous CoCl₂, NiCl₂ and CuCl 24 to 59% more weakly than r²SCAN+rVV10 does. With 2 Cl and 1 CO, a ligand is mainly bonded to a terrace atom. With 2 Cl and 1 CO, a CO is bound side-on, by its O too. By a learned potential, the surface with 2 Cl and 1 CO on its Fe atom is metastable by about 0.9 eV. Its own record lists a doubt.", "r²SCAN+rVV10": -2.29, "rev-vdW-DF2": -2.29, "RPBE": -1.65}, {"member": "NH₃", "note": "One of its states wasn't found as a sound minimum, though it may have one."}, {"member": "N₂H₄", "note": "One of its states wasn't found as a sound minimum, though it may have one."}, {"member": "PMe₃", "note": "[Fe with 2 Cl] + PMe₃ → [Fe with 2 Cl and 1 PMe₃]. With 2 Cl and 1 PMe₃, a ligand is mainly bonded to a terrace atom. PMe₃ is trimethylphosphine. By a learned potential, the surface with 2 Cl and 1 PMe₃ on its Fe atom is metastable by about 0.9 eV. Its own record lists a doubt.", "r²SCAN+rVV10": -1.8, "rev-vdW-DF2": -1.7, "RPBE": -0.88}, {"member": "TMEDA", "note": "One of its states wasn't found as a sound minimum, though it may have one."}, {"member": "py", "note": "[Fe with 2 Cl] + pyridine → [Fe with 2 Cl and 1 py]. A ligand's carbon atoms bond to the terrace. The surface has reduced one py or more, by their Bader charges. py is pyridine. By a learned potential, the surface with 2 Cl and 1 py on its Fe atom is metastable by about 0.7 eV.", "r²SCAN+rVV10": -3.04, "rev-vdW-DF2": -2.84, "RPBE": -1.02}], "agreement": {"margin": 0.03, "rev-vdW-DF2 against r²SCAN+rVV10": {"on_each_member's_sign": {"agree": 3, "disagree": 0}, "on_each_pair's_order": {"agree": 3, "disagree": 0}, "mean_difference": 0.1, "mean_absolute_difference_as_percent_of_the_mean_size": 4.2, "mean_absolute_difference_in_changes_between_members_as_percent_of_their_mean_size": 16.1}, "RPBE against r²SCAN+rVV10": {"on_each_member's_sign": {"agree": 3, "disagree": 0}, "on_each_pair's_order": {"agree": 2, "disagree": 1}, "mean_difference": 1.19, "mean_absolute_difference_as_percent_of_the_mean_size": 50.2, "mean_absolute_difference_in_changes_between_members_as_percent_of_their_mean_size": 111.3}}}, {"quantity": "the energy for the atom to leave with its ligands, in eV", "methods_and_checks": ["A model of a step in thermal atomic layer etching. Materials and reagents are varied systematically, so this pair needn't be a known or workable etch. Each value is the energy of its equation's right side less the left, so a large positive one is a very unfavourable step. What isn't in square brackets is a gas. Each gas is the one written molecule, though some would condense or form dimers, as those of Al and Ga do strongly. Plane-wave PAW DFT, with no zero-point terms. Learned potentials proposed the structures, r²SCAN+rVV10 converged them, and any other method is a single point on those. RPBE has no dispersion term, so can put a state that dispersion binds, as it does a large adsorbed molecule, far too high. This sort of step hasn't been checked against measurements on surfaces."], "members": [{"member": "CO", "note": "[Fe with 2 Cl and 1 CO] → [flat surface] + FeCl₂(CO). No carbonyl was checked against measurements, and these methods may all bind CO far too strongly. The hybrids bind two CO to gaseous CoCl₂, NiCl₂ and CuCl 24 to 59% more weakly than r²SCAN+rVV10 does. With 2 Cl and 1 CO, a ligand is mainly bonded to a terrace atom. With 2 Cl and 1 CO, a CO is bound side-on, by its O too. By a learned potential, the surface with 2 Cl and 1 CO on its Fe atom is metastable by about 0.9 eV. Its own record lists a doubt.", "r²SCAN+rVV10": 5.17, "rev-vdW-DF2": 4.89, "RPBE": 3.12}, {"member": "NH₃", "note": "One of its states wasn't found as a sound minimum, though it may have one."}, {"member": "N₂H₄", "note": "One of its states wasn't found as a sound minimum, though it may have one."}, {"member": "PMe₃", "note": "[Fe with 2 Cl and 1 PMe₃] → [flat surface] + FeCl₂(PMe₃). With 2 Cl and 1 PMe₃, a ligand is mainly bonded to a terrace atom. By a learned potential, the surface with 2 Cl and 1 PMe₃ on its Fe atom is metastable by about 0.9 eV. Its own record lists a doubt.", "r²SCAN+rVV10": 4.12, "rev-vdW-DF2": 3.89, "RPBE": 2.0}, {"member": "TMEDA", "note": "One of its states wasn't found as a sound minimum, though it may have one."}, {"member": "py", "note": "[Fe with 2 Cl and 1 py] → [flat surface] + FeCl₂(py). A ligand's carbon atoms bond to the terrace. The surface has reduced one py or more, by their Bader charges. By a learned potential, the surface with 2 Cl and 1 py on its Fe atom is metastable by about 0.7 eV.", "r²SCAN+rVV10": 5.39, "rev-vdW-DF2": 5.06, "RPBE": 2.23}], "agreement": {"margin": 0.03, "all methods but RPBE": {"on_each_member's_sign": {"agree": 3, "disagree": 0}, "on_each_pair's_order": {"agree": 3, "disagree": 0}}, "all methods": {"on_each_member's_sign": {"agree": 3, "disagree": 0}, "on_each_pair's_order": {"agree": 2, "disagree": 1}}, "rev-vdW-DF2 against r²SCAN+rVV10": {"on_each_member's_sign": {"agree": 3, "disagree": 0}, "on_each_pair's_order": {"agree": 3, "disagree": 0}, "mean_difference": -0.28, "mean_absolute_difference_as_percent_of_the_mean_size": 5.7, "mean_absolute_difference_in_changes_between_members_as_percent_of_their_mean_size": 7.9}, "RPBE against r²SCAN+rVV10": {"on_each_member's_sign": {"agree": 3, "disagree": 0}, "on_each_pair's_order": {"agree": 2, "disagree": 1}, "mean_difference": -2.44, "mean_absolute_difference_as_percent_of_the_mean_size": 49.9, "mean_absolute_difference_in_changes_between_members_as_percent_of_their_mean_size": 87.4}}}, {"quantity": "the energy of the whole removal from this site, in eV", "methods_and_checks": ["A model of a step in thermal atomic layer etching. Materials and reagents are varied systematically, so this pair needn't be a known or workable etch. Each value is the energy of its equation's right side less the left, so a large positive one is a very unfavourable step. What isn't in square brackets is a gas. Each gas is the one written molecule, though some would condense or form dimers, as those of Al and Ga do strongly. Plane-wave PAW DFT, with no zero-point terms. Learned potentials proposed the structures, r²SCAN+rVV10 converged them, and any other method is a single point on those. RPBE has no dispersion term, so can put a state that dispersion binds, as it does a large adsorbed molecule, far too high. This sort of step hasn't been checked against measurements on surfaces."], "members": [{"member": "CO", "note": "[surface] + 2 HCl + CO → [flat surface] + FeCl₂(CO) + H₂. No carbonyl was checked against measurements, and these methods may all bind CO far too strongly. The hybrids bind two CO to gaseous CoCl₂, NiCl₂ and CuCl 24 to 59% more weakly than r²SCAN+rVV10 does. Its own record lists a doubt.", "r²SCAN+rVV10": -0.95, "rev-vdW-DF2": -0.78, "RPBE": -0.96}, {"member": "NH₃", "note": "[surface] + 2 HCl + NH₃ → [flat surface] + FeCl₂(NH₃) + H₂.", "r²SCAN+rVV10": -1.31, "rev-vdW-DF2": -0.99, "RPBE": -1.15}, {"member": "N₂H₄", "note": "[surface] + 2 HCl + N₂H₄ → [flat surface] + FeCl₂(N₂H₄) + H₂.", "r²SCAN+rVV10": -1.36, "rev-vdW-DF2": -1.04, "RPBE": -1.14}, {"member": "PMe₃", "note": "[surface] + 2 HCl + PMe₃ → [flat surface] + FeCl₂(PMe₃) + H₂. Its own record lists a doubt.", "r²SCAN+rVV10": -1.51, "rev-vdW-DF2": -1.19, "RPBE": -1.31}, {"member": "TMEDA", "note": "[surface] + 2 HCl + TMEDA → [flat surface] + FeCl₂(TMEDA) + H₂.", "r²SCAN+rVV10": -2.28, "rev-vdW-DF2": -1.86, "RPBE": -1.56}, {"member": "py", "note": "[surface] + 2 HCl + pyridine → [flat surface] + FeCl₂(py) + H₂.", "r²SCAN+rVV10": -1.49, "rev-vdW-DF2": -1.17, "RPBE": -1.21}], "agreement": {"margin": 0.03, "all methods but RPBE": {"on_each_member's_sign": {"agree": 6, "disagree": 0}, "on_each_pair's_order": {"agree": 14, "disagree": 0, "too_close_to_tell": 1}}, "all methods": {"on_each_member's_sign": {"agree": 6, "disagree": 0}, "on_each_pair's_order": {"agree": 13, "disagree": 0, "too_close_to_tell": 2}}, "rev-vdW-DF2 against r²SCAN+rVV10": {"on_each_member's_sign": {"agree": 6, "disagree": 0}, "on_each_pair's_order": {"agree": 14, "disagree": 0, "too_close_to_tell": 1}, "mean_difference": 0.312, "mean_absolute_difference_as_percent_of_the_mean_size": 21.0, "mean_absolute_difference_in_changes_between_members_as_percent_of_their_mean_size": 16.9}, "RPBE against r²SCAN+rVV10": {"on_each_member's_sign": {"agree": 6, "disagree": 0}, "on_each_pair's_order": {"agree": 13, "disagree": 0, "too_close_to_tell": 2}, "mean_difference": 0.262, "mean_absolute_difference_as_percent_of_the_mean_size": 17.9, "mean_absolute_difference_in_changes_between_members_as_percent_of_their_mean_size": 54.6}}}, {"quantity": "the energy of the whole removal from the bulk crystal, in eV", "methods_and_checks": ["A model of a step in thermal atomic layer etching. Materials and reagents are varied systematically, so this pair needn't be a known or workable etch. Each value is the energy of its equation's right side less the left, so a large positive one is a very unfavourable step. What isn't in square brackets is a gas. Each gas is the one written molecule, though some would condense or form dimers, as those of Al and Ga do strongly. Plane-wave PAW DFT, with no zero-point terms. Learned potentials proposed the structures, r²SCAN+rVV10 converged them, and any other method is a single point on those. RPBE has no dispersion term, so can put a state that dispersion binds, as it does a large adsorbed molecule, far too high. This sort of step hasn't been checked against measurements on surfaces."], "members": [{"member": "CO", "note": "[Fe's share of the crystal] + 2 HCl + CO → FeCl₂(CO) + H₂. No carbonyl was checked against measurements, and these methods may all bind CO far too strongly. The hybrids bind two CO to gaseous CoCl₂, NiCl₂ and CuCl 24 to 59% more weakly than r²SCAN+rVV10 does. Its own record lists a doubt.", "r²SCAN+rVV10": -0.36, "rev-vdW-DF2": 0.05, "RPBE": -0.27}, {"member": "NH₃", "note": "[Fe's share of the crystal] + 2 HCl + NH₃ → FeCl₂(NH₃) + H₂.", "r²SCAN+rVV10": -0.72, "rev-vdW-DF2": -0.16, "RPBE": -0.47}, {"member": "N₂H₄", "note": "[Fe's share of the crystal] + 2 HCl + N₂H₄ → FeCl₂(N₂H₄) + H₂.", "r²SCAN+rVV10": -0.78, "rev-vdW-DF2": -0.2, "RPBE": -0.45}, {"member": "PMe₃", "note": "[Fe's share of the crystal] + 2 HCl + PMe₃ → FeCl₂(PMe₃) + H₂. Its own record lists a doubt.", "r²SCAN+rVV10": -0.92, "rev-vdW-DF2": -0.35, "RPBE": -0.62}, {"member": "TMEDA", "note": "[Fe's share of the crystal] + 2 HCl + TMEDA → FeCl₂(TMEDA) + H₂.", "r²SCAN+rVV10": -1.69, "rev-vdW-DF2": -1.02, "RPBE": -0.87}, {"member": "py", "note": "[Fe's share of the crystal] + 2 HCl + pyridine → FeCl₂(py) + H₂.", "r²SCAN+rVV10": -0.9, "rev-vdW-DF2": -0.33, "RPBE": -0.53}], "agreement": {"margin": 0.03, "all methods but RPBE": {"on_each_member's_sign": {"agree": 5, "disagree": 1}, "on_each_pair's_order": {"agree": 14, "disagree": 0, "too_close_to_tell": 1}}, "all methods": {"on_each_member's_sign": {"agree": 5, "disagree": 1}, "on_each_pair's_order": {"agree": 13, "disagree": 0, "too_close_to_tell": 2}}, "rev-vdW-DF2 against r²SCAN+rVV10": {"on_each_member's_sign": {"agree": 5, "disagree": 1}, "on_each_pair's_order": {"agree": 14, "disagree": 0, "too_close_to_tell": 1}, "mean_difference": 0.56, "mean_absolute_difference_as_percent_of_the_mean_size": 62.6, "mean_absolute_difference_in_changes_between_members_as_percent_of_their_mean_size": 18.5}, "RPBE against r²SCAN+rVV10": {"on_each_member's_sign": {"agree": 6, "disagree": 0}, "on_each_pair's_order": {"agree": 13, "disagree": 0, "too_close_to_tell": 2}, "mean_difference": 0.36, "mean_absolute_difference_as_percent_of_the_mean_size": 40.2, "mean_absolute_difference_in_changes_between_members_as_percent_of_their_mean_size": 54.8}}}]}